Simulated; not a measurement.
{"material": "Im-3m Nb(100) on C2/c BiVO₄(010)", "family": "metals on semiconductors and insulators", "design": {"substrate": "BiVO4", "film": "Nb", "fit": 1}, "method": "One abrupt interface between two stoichiometric slabs in vacuum, at 0 K, with the film strained to the substrate. Indices are on the axes of each space group's standard setting. Each crystal was relaxed beforehand in r²SCAN+rVV10 in VASP. The learned potential PET-MAD ranked its faces and endings, and with D3 chose the arrangement, and but for magnetic metals and some other magnets set the film's thinning and inner displacements and each slab's far face, which DFT holds as they are. r²SCAN+rVV10 in our DFT code (PAW, 480 eV, dipole correction) relaxed up to 6 Å on each side of the interface, and the same atoms of each slab alone, for up to three pairs of endings. The values are those of the pair with the highest work of separation less the cost of its two cuts, which is the potential's less what the bare slabs gain in DFT. Band edges are those of the unstrained bulk crystals in HSE06, plus any spin–orbit shift, lined up by the atoms' potentials in each slab's middle, and followed to the interface along any field there. The spin–orbit shifts of BiVO₄ are HSE06's own, on that build. They're how far the whole zone's edges move, against the mean potential, when the coupling is turned on.", "check_against_measurements": {"summary": "The barriers were compared with published measurements on 249 pairs, whatever face was measured and with a pair's two barriers related by its measured gap, and were 0.45 eV off for electrons and 0.53 for holes (root mean square), with the largest misses on wide gaps. Their differences between two substrates under one metal beat predicting none, though for electrons only narrowly without the gaps of over 5 eV, but those between two metals on one substrate didn't: they were 0.44 eV off against 0.38, though 70% of those measured at 0.2 eV or more had the right sign. The works were compared with those of 62 pairs, mostly from liquid drops on ceramics or glass and then raised by 28% (the median by which the solid metals' calculated surface energies exceed their liquids' measured surface tensions), and were 0.76 J/m² too high on average, most of all on nitrides, SiC and diamond, and their differences were worse than predicting none (1.04 against 0.54 J/m²). The dipole is unchecked. Where two metals' barriers were calculated to differ by 0.65 eV or more, the measured difference was typically a third of that, so a ranking of metals is the calculation's, and may not hold in real contacts. The 25 electron barriers that were calculated at 0.6 eV or less, with 1.5 eV or more for holes, were 0.5 eV too low on average. About a fifth of the library was added after this comparison: most of its magnets, ordered alloys and semimetals, every crystal of over 24 atoms, and those with Pr, Nd or a noble gas. Eleven electron barriers with those metals, seven of them Cr's, were then 0.77 eV off, or 0.43 without Cr on BN, which was 2.2 eV too low. Three more were stopped unfinished.", "properties": {"electron barrier": {"bar": "missed, with an error in a change of substrate of 0.63 eV, against a bar of 0.40 and 1.31 for predicting no change", "least_change_taken_as_resolved": "0.65 eV"}, "hole barrier": {"bar": "missed, with an error in a change of substrate of 0.80 eV, against a bar of 0.40 and 1.71 for predicting no change", "least_change_taken_as_resolved": "0.8 eV"}}, "failed": {"a barrier's change between two metals on one substrate": "an error of 0.44 eV, against a bar of 0.40 and 0.38 for predicting no change", "work of separation": "an error in a change of 1.04 J/m², against a bar of 0.45 and 0.54 for predicting no change"}}, "known_limit": "Against measurements of liquid metals on crystals with a gap, this method's works of separation did worse than predicting no change. They are those of ideal, clean faces, and can be many times the measured ones, above all on diamond, SiC and nitrides. Our DFT code often warns that a k-mesh, which is shifted off Γ, lacks the crystal's symmetry. For 107 bulk crystals with that warning, the HSE06 gaps were within 0.1 eV of VASP's. Its effect on the slabs is untested.", "warnings": ["Nothing tests how far the two crystals would react in time, or whether this interface could be grown. Other faces, endings or oxygen contents can give very different values."], "caution": "Some of these results are doubtful; see the notes after them.", "substrate": {"formula": "BiVO4", "space_group": "C2/c", "lattice_lengths_A": [7.231, 11.564, 5.11], "face": "(010)", "cells_in_the_ending": 1, "outer_planes_before_relaxing": "O₂, BiV at 0.9 Å, O₂ at 1.8 Å, O₂ at 2.9 Å", "on_the_relaxed_bare_face": "each element's outermost atom lies at a depth of 0.0 Å for O, 1.0 Å for V and 1.0 Å for Bi", "hse06_gap_eV": 3.01, "r2scan_rvv10_gap_without_spin_orbit_coupling_eV": 2.34, "spin_orbit_coupling_included": true, "bare_ionisation_energy_eV": 7.9, "bare_electron_affinity_eV": 4.89}, "film": {"formula": "Nb", "space_group": "Im-3m", "lattice_lengths_A": [3.294, 3.294, 3.294], "face": "(100)", "cells_in_the_ending": 1, "outer_planes_before_relaxing": "Nb, Nb at 1.6 Å", "note": "The lattice lengths are the unstrained crystal's, and the bare levels the strained film's.", "bare_work_function_eV": 3.78}, "fit": "5 cells of Nb(100) on 2 of BiVO₄(010), with [02-1] along [100], in 52.3 Å² and 131 atoms; the film is strained by −1.7% and −1.9% in the plane and +2.3% along its normal", "values": {"electron_barrier_eV": 0.54, "hole_barrier_eV": 2.47, "work_of_separation_J_per_m2": 2.9, "shortest_distance_across_A": 2.01, "interface_dipole_eV": -1.66}, "standard_errors": {"work_of_separation_J_per_m2": 0.01}, "definitions": {"electron_barrier_eV": "The substrate's conduction edge less the Fermi level.", "hole_barrier_eV": "The Fermi level less the substrate's valence edge.", "work_of_separation_J_per_m2": "The energy to part the interface into two relaxed slabs, with the film still strained.", "shortest_distance_across_A": "The shortest distance between an atom of the substrate and one of the film.", "interface_dipole_eV": "How far joining raises the film's levels against the substrate's, from where a common vacuum level puts them.", "standard_errors": "Rough allowances for tied endings, a field in a slab, charge in r²SCAN's bands or a semimetal's gap on the k-mesh. They aren't statistical, and leave out the method's own error."}, "search": ["the learned potential PET-MAD, with D3's dispersion, relaxed 32 placings of 2 pairs of endings, and has a work of separation of 3.01 J/m² for this one", "BiVO₄ ends, before relaxing and in one cell of its face, in O₂, BiV at 0.9 Å, O₂ at 1.8 Å, O₂ at 2.9 Å"], "other_endings": ["in the same DFT with BiVO₄ ending in another arrangement of the same planes, which ranks 0.00 J/m² behind: electron barrier 0.54 eV, hole barrier 2.47 eV, dipole −1.65 eV and work of separation 2.89 J/m², with a bare ionisation energy of 7.89 eV for BiVO₄ and Nb–O nearest across (its joined cell's furthest atom, of Bi, moved 1.40 Å; less sure, for a rearranged joined cell)", "another pair of endings ties with the first, in this ranking or in the potential's alone, so its values could have come first"], "bonding": "shortest distance across 2.01 Å (Nb–O, the film's atom first); contacts within 1.17 times their covalent radii and 0.7 Å of both atoms' shortest: Nb–O 15.3 per nm² at 2.01–2.22 Å", "structure": {"cell_A": [[-5.109, 5.118, 0.0], [-5.112, -5.118, 0.0], [0.0, 0.0, 48.0]], "symbols": "O O V Bi O O O O Bi V O O O O V Bi O O O O Bi V O O O O V Bi O O O O Bi V O O O O V Bi O O O O Bi V O O O O V Bi O O O O Bi V O O O O V Bi O O O O Bi V O O O O V Bi O O O O Bi V O O O O V Bi O O O O Bi V O O Nb Nb Nb Nb Nb Nb Nb Nb Nb Nb Nb Nb Nb Nb Nb Nb Nb Nb Nb Nb Nb Nb Nb Nb Nb Nb Nb Nb Nb Nb Nb Nb Nb Nb Nb", "substrate_atoms": 96, "positions_from_the_learned_potential_A": [[-2.7, 1.82, 7.15], [-4.99, 3.33, 7.18], [-3.84, 2.56, 8.11], [-6.38, -0.02, 8.14], [-4.66, 1.23, 8.99], [-8.11, -1.25, 9.0], [-5.63, -1.26, 9.95], [-2.04, 1.26, 9.95], [-3.83, 0.0, 10.85], [-6.39, -2.56, 10.85], [-7.63, -1.87, 11.79], [-5.15, -3.25, 11.79], [-5.11, -0.72, 12.88], [-2.55, 0.72, 12.88], [-6.39, -0.0, 13.8], [-3.83, 2.56, 13.8], [-7.1, -1.27, 14.72], [-5.68, -3.85, 14.72], [-3.12, 1.27, 15.79], [-4.54, 3.85, 15.79], [-6.39, -2.56, 16.7], [-3.83, 0.0, 16.71], [-5.11, 0.72, 17.63], [-7.67, -0.72, 17.63], [-2.55, 1.84, 18.66], [-5.11, 3.28, 18.66], [-3.83, 2.56, 19.58], [-6.39, -0.0, 19.58], [-4.55, 1.29, 20.5], [-8.23, -1.29, 20.5], [-5.68, -1.29, 21.57], [-1.99, 1.29, 21.57], [-3.83, 0.0, 22.49], [-6.39, -2.56, 22.49], [-7.67, -1.84, 23.41], [-5.11, -3.28, 23.41], [-5.25, -0.77, 24.53], [-2.63, 0.71, 24.5], [-6.39, 0.07, 25.48], [-3.96, 2.62, 25.3], [-7.16, -0.96, 26.74], [-5.74, -3.59, 26.15], [-3.08, 1.38, 27.58], [-4.59, 4.17, 27.12], [-6.22, -2.5, 28.19], [-3.29, -0.3, 27.96], [-4.62, 0.17, 29.4], [-7.43, -0.81, 29.31], [-7.81, 1.82, 7.15], [-4.99, -1.79, 7.18], [-3.84, -2.56, 8.11], [-1.27, -0.02, 8.14], [-4.66, -3.89, 8.99], [-3.0, -1.25, 9.0], [-5.63, 3.86, 9.95], [-7.15, 1.26, 9.95], [-8.94, 0.0, 10.85], [-6.39, 2.56, 10.85], [-2.52, -1.87, 11.79], [-5.15, 1.87, 11.79], [-5.11, 4.39, 12.88], [-7.66, 0.72, 12.88], [-1.28, -0.0, 13.8], [-3.83, -2.56, 13.8], [-1.99, -1.27, 14.72], [-5.67, 1.27, 14.72], [-8.23, 1.27, 15.79], [-4.55, -1.27, 15.79], [-6.39, 2.56, 16.7], [-8.94, 0.0, 16.71], [-5.11, -4.39, 17.63], [-2.56, -0.72, 17.63], [-7.67, 1.84, 18.66], [-5.11, -1.84, 18.66], [-3.83, -2.56, 19.58], [-1.28, -0.0, 19.58], [-4.55, -3.83, 20.5], [-3.12, -1.29, 20.5], [-5.67, 3.83, 21.57], [-7.1, 1.29, 21.57], [-8.94, 0.0, 22.49], [-6.39, 2.56, 22.49], [-2.56, -1.84, 23.41], [-5.11, 1.84, 23.41], [-5.26, 4.36, 24.48], [-7.73, 0.65, 24.56], [-1.32, 0.11, 25.41], [-3.84, -2.54, 25.3], [-2.11, -0.91, 26.59], [-5.64, 1.42, 26.16], [-8.3, 1.45, 27.34], [-4.57, -1.27, 27.25], [-5.37, 2.28, 29.03], [-8.57, -0.05, 27.97], [-9.63, 0.41, 29.45], [-2.34, -0.76, 29.42], [-6.08, -0.19, 40.85], [-7.1, -2.24, 39.32], [-4.03, 3.89, 37.64], [-7.1, -2.25, 35.95], [-4.02, 3.86, 34.24], [-7.07, -2.31, 32.58], [-8.95, -1.15, 30.81], [-5.06, -3.26, 40.85], [-0.97, -0.2, 39.32], [-3.01, 0.82, 37.64], [-0.96, -0.2, 35.95], [-3.03, 0.85, 34.25], [-0.96, -0.22, 32.63], [-3.13, 0.74, 30.81], [-3.01, 0.83, 40.85], [-4.03, -1.22, 39.32], [-6.08, -0.2, 37.64], [-4.03, -1.22, 35.95], [-6.07, -0.2, 34.25], [-4.05, -1.21, 32.65], [-6.04, -0.28, 30.87], [-7.1, 2.88, 40.85], [-8.12, 0.83, 39.32], [-5.05, -3.27, 37.64], [-8.12, 0.82, 35.95], [-5.07, -3.3, 34.29], [-8.1, 0.79, 32.66], [-4.95, -3.48, 30.97], [-4.03, 3.9, 40.85], [-5.05, 1.85, 39.32], [-7.1, 2.87, 37.64], [-5.05, 1.85, 35.95], [-7.09, 2.88, 34.28], [-5.1, 1.88, 32.53], [-2.19, -2.1, 30.99]], "relaxed_positions_A": [[-2.7, 1.82, 7.15], [-4.99, 3.33, 7.18], [-3.84, 2.56, 8.11], [-6.38, -0.02, 8.14], [-4.66, 1.23, 8.99], [-8.11, -1.25, 9.0], [-5.63, -1.26, 9.95], [-2.04, 1.26, 9.95], [-3.83, 0.0, 10.85], [-6.39, -2.56, 10.85], [-7.63, -1.87, 11.79], [-5.15, -3.25, 11.79], [-5.11, -0.72, 12.88], [-2.55, 0.72, 12.88], [-6.39, 0.0, 13.8], [-3.83, 2.56, 13.8], [-7.1, -1.27, 14.72], [-5.68, -3.85, 14.72], [-3.12, 1.27, 15.79], [-4.54, 3.85, 15.79], [-6.39, -2.56, 16.7], [-3.83, 0.0, 16.71], [-5.11, 0.72, 17.63], [-7.67, -0.72, 17.63], [-2.55, 1.84, 18.66], [-5.11, 3.28, 18.66], [-3.83, 2.56, 19.58], [-6.39, 0.0, 19.58], [-4.55, 1.29, 20.5], [-8.23, -1.29, 20.5], [-5.68, -1.29, 21.57], [-1.99, 1.29, 21.57], [-3.83, 0.0, 22.49], [-6.39, -2.56, 22.49], [-7.67, -1.84, 23.41], [-5.11, -3.28, 23.41], [-5.25, -0.74, 24.54], [-2.65, 0.69, 24.47], [-6.44, 0.14, 25.42], [-3.93, 2.57, 25.38], [-7.14, -0.83, 26.69], [-5.75, -3.66, 26.12], [-3.36, 1.21, 27.29], [-4.51, 4.11, 27.2], [-6.33, -2.73, 28.98], [-3.25, -0.38, 27.87], [-4.44, 0.23, 29.47], [-7.22, -0.69, 29.36], [-7.81, 1.82, 7.15], [-4.99, -1.79, 7.18], [-3.84, -2.56, 8.11], [-1.27, -0.02, 8.14], [-4.66, -3.89, 8.99], [-3.0, -1.25, 9.0], [-5.63, 3.86, 9.95], [-7.15, 1.26, 9.95], [-8.94, 0.0, 10.85], [-6.39, 2.56, 10.85], [-2.52, -1.87, 11.79], [-5.15, 1.87, 11.79], [-5.11, 4.39, 12.88], [-7.66, 0.72, 12.88], [-1.28, 0.0, 13.8], [-3.83, -2.56, 13.8], [-1.99, -1.27, 14.72], [-5.67, 1.27, 14.72], [-8.23, 1.27, 15.79], [-4.55, -1.27, 15.79], [-6.39, 2.56, 16.7], [-8.94, 0.0, 16.71], [-5.11, -4.39, 17.63], [-2.56, -0.72, 17.63], [-7.67, 1.84, 18.66], [-5.11, -1.84, 18.66], [-3.83, -2.56, 19.58], [-1.28, 0.0, 19.58], [-4.55, -3.83, 20.5], [-3.12, -1.29, 20.5], [-5.67, 3.83, 21.57], [-7.1, 1.29, 21.57], [-8.94, 0.0, 22.49], [-6.39, 2.56, 22.49], [-2.56, -1.84, 23.41], [-5.11, 1.84, 23.41], [-5.25, 4.37, 24.47], [-7.79, 0.68, 24.48], [-1.32, 0.09, 25.39], [-3.95, -2.55, 25.38], [-2.05, -0.99, 26.58], [-5.76, 1.54, 26.08], [-8.34, 1.46, 27.39], [-4.53, -1.29, 27.31], [-5.2, 2.3, 28.97], [-8.43, -0.08, 27.96], [-9.47, 0.33, 29.53], [-2.23, -0.85, 29.4], [-5.97, -0.16, 40.9], [-6.99, -2.22, 39.38], [-3.92, 3.92, 37.7], [-6.99, -2.22, 36.01], [-3.87, 3.84, 34.32], [-6.87, -2.37, 32.63], [-8.72, -1.19, 30.85], [-4.95, -3.24, 40.9], [-0.86, -0.17, 39.38], [-2.9, 0.85, 37.7], [-0.86, -0.17, 36.01], [-2.88, 0.84, 34.31], [-0.78, -0.27, 32.71], [-2.95, 0.68, 30.85], [-2.9, 0.86, 40.9], [-3.93, -1.19, 39.38], [-5.97, -0.17, 37.7], [-3.93, -1.2, 36.01], [-5.92, -0.22, 34.3], [-3.84, -1.24, 32.77], [-5.79, -0.33, 30.91], [-6.99, 2.91, 40.9], [-8.01, 0.85, 39.38], [-4.95, -3.24, 37.7], [-8.01, 0.85, 36.01], [-4.91, -3.29, 34.37], [-7.89, 0.73, 32.78], [-4.6, -3.54, 31.09], [-3.93, 3.93, 40.9], [-4.95, 1.88, 39.38], [-6.99, 2.9, 37.7], [-4.95, 1.87, 36.01], [-6.95, 2.87, 34.37], [-4.93, 1.87, 32.58], [-2.03, -2.09, 31.0]], "largest_force_eV_per_A": 0.049}, "notes_on_the_results": {"warnings": ["The joined cell has rearranged, moving an atom of Bi in BiVO₄ by 1.4 Å, and another search could end elsewhere.", "The comparison with measurements had no search of the whole zone, and took every spin–orbit shift from r²SCAN, so it doesn't test how the edges of BiVO₄ are found here."]}, "run_times": ["structure search with the learned potential PET-MAD and D3 (131 atoms): 321 s on 16 vCPUs (AMD EPYC).", "r²SCAN+rVV10 potentials and edges of a bulk crystal in our DFT code (12 atoms): 7 s on 16 vCPUs (AMD EPYC).", "HSE06 band edges of a bulk crystal in our DFT code (12 atoms): 14 s on 16 vCPUs (AMD EPYC).", "r²SCAN+rVV10 relaxation of a slab in our DFT code, 5 runs (35 to 131 atoms): 37 to 846 s each on 16 vCPUs (Intel Xeon).", "r²SCAN+rVV10 single point of a slab in our DFT code, 2 runs (131 atoms): 184 to 369 s each on 60 vCPUs (AMD EPYC).", "r²SCAN+rVV10 single point of a slab in our DFT code, 2 runs (96 atoms): 220 to 349 s each on 16 vCPUs (Intel Xeon).", "r²SCAN+rVV10 single point of a slab in our DFT code (35 atoms): 124 s on 16 vCPUs (Intel Xeon).", "HSE06 band edges of BiVO₄, at listed points and over the zone, in our DFT code (12 atoms): 19 s on 16 vCPUs (AMD EPYC).", "HSE06 band edges of BiVO₄ over the zone, without and with spin–orbit coupling, each started from r²SCAN, in our DFT code (12 atoms): 292 s on 16 vCPUs (Intel Xeon)."]}